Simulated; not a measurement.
{"formula": "Fr3NbF7", "space_group": "Cm", "property": "a calculation that gave no result", "of": {"calculation": "magnetocrystalline anisotropy", "settings": {"functional": "r2SCAN", "self-consistent": false}}, "method": {"name": "magnetocrystalline anisotropy, for the crystal as relaxed in r²SCAN", "program": "dft"}, "notes": ["The remaining notes are on the crystal's structure and ground state.", "Nearly all the compounds of Fr from which the hull is built are copies of like elements' compounds, so a missing competing phase is likelier than usual.", "r²SCAN can choose the wrong magnetic order, or give one to a crystal that really has none."], "caution": "The crystal's structure or ground state is in some doubt; see the notes after the results.", "structure": {"cell": {"a": 9.289, "b": 9.114, "c": 7.385, "beta": 123.77}, "sites": [["Fr", "2a", 0, 0, 0], ["Fr", "4b", 0.0036, 0.2606, 0.4933], ["Nb", "2a", 0.4591, 0, 0.9602], ["F", "2a", 0.1897, 0, 0.7621], ["F", "2a", 0.372, 0, 0.16], ["F", "2a", 0.6131, 0, 0.8432], ["F", "4b", 0.1317, 0.3522, 0.1811], ["F", "4b", 0.3884, 0.1978, 0.7967]], "relaxed_in": "r²SCAN", "starting_structure": "a guess, made by putting other elements into another crystal's structure, with its cell estimated from like compounds, by learned potentials and a fit to DFT's volumes"}, "ground_state": {"method": "r²SCAN", "program": "dft", "energy_above_hull_meV_per_atom": 30, "magnetic_order": "ferromagnetic", "kind_of_order_is_decided_in_this_method": false}, "notes_on_the_results": {"notes": ["The anisotropy is not settled, since second variation couldn't be solved, and self-consistent runs alone aren't made for an order of so low a symmetry. The finest k-mesh has 60 points, with a smearing of 0.05 eV.", "The remaining notes are on the crystal's structure and ground state.", "The magnetic order is undecided, since the lowest states are too close to rank with confidence.", "Without a U, the gap in r²SCAN of a compound with moments on an open d shell can be several times too narrow."]}, "run_times": {"this_calculation": ["r²SCAN single point with force-theorem magnetic anisotropy, stopped by an error (11 atoms, 60 k-points, spin-polarised): 45 s on 16 vCPUs (Intel Xeon).", "r²SCAN single point (11 atoms, 60 k-points, spin-polarised): 1.7 min on 4 vCPUs (Intel Xeon).", "pymatgen, Ewald sums of magnetic dipoles: 1 s on 4 vCPUs (AMD EPYC).", "Together these used 19 vCPU-minutes."]}}